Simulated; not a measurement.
{"material": "P6₃/mmc RhTe(10-10) on Pm-3m SrTiO₃(110)", "family": "metals on semiconductors and insulators", "design": {"substrate": "SrTiO3", "film": "RhTe", "fit": 1}, "method": "One abrupt interface between two stoichiometric slabs in vacuum, at 0 K, with the film strained to the substrate. Indices are on the axes of each space group's standard setting. Each crystal was relaxed beforehand in r²SCAN+rVV10 in VASP. The learned potential PET-MAD ranked its faces and endings, and with D3 chose the arrangement, and but for magnetic metals and some other magnets set the film's thinning and inner displacements and each slab's far face, which DFT holds as they are. r²SCAN+rVV10 in our DFT code (PAW, 480 eV, dipole correction) relaxed up to 6 Å on each side of the interface, and the same atoms of each slab alone, for up to three pairs of endings. The values are those of the pair with the highest work of separation less the cost of its two cuts, which is the potential's less what the bare slabs gain in DFT. Band edges are those of the unstrained bulk crystals in HSE06, plus any spin–orbit shift from r²SCAN in VASP, lined up by the atoms' potentials in each slab's middle, and followed to the interface along any field there.", "check_against_measurements": {"summary": "The barriers were compared with published measurements on 249 pairs, whatever face was measured and with a pair's two barriers related by its measured gap, and were 0.45 eV off for electrons and 0.53 for holes (root mean square), with the largest misses on wide gaps. Their differences between two substrates under one metal beat predicting none, though for electrons only narrowly without the gaps of over 5 eV, but those between two metals on one substrate didn't: they were 0.44 eV off against 0.38, though 70% of those measured at 0.2 eV or more had the right sign. The works were compared with those of 62 pairs, mostly from liquid drops on ceramics or glass and then raised by 28% (the median by which the solid metals' calculated surface energies exceed their liquids' measured surface tensions), and were 0.76 J/m² too high on average, most of all on nitrides, SiC and diamond, and their differences were worse than predicting none (1.04 against 0.54 J/m²). The dipole is unchecked. Where two metals' barriers were calculated to differ by 0.65 eV or more, the measured difference was typically a third of that, so a ranking of metals is the calculation's, and may not hold in real contacts. The 25 electron barriers that were calculated at 0.6 eV or less, with 1.5 eV or more for holes, were 0.5 eV too low on average. About a fifth of the library was added after this comparison: most of its magnets, ordered alloys and semimetals, every crystal of over 24 atoms, and those with Pr, Nd or a noble gas. Eleven electron barriers with those metals, seven of them Cr's, were then 0.77 eV off, or 0.43 without Cr on BN, which was 2.2 eV too low. Three more were stopped unfinished.", "properties": {"electron barrier": {"bar": "missed, with an error in a change of substrate of 0.63 eV, against a bar of 0.40 and 1.31 for predicting no change", "least_change_taken_as_resolved": "0.65 eV"}, "hole barrier": {"bar": "missed, with an error in a change of substrate of 0.80 eV, against a bar of 0.40 and 1.71 for predicting no change", "least_change_taken_as_resolved": "0.8 eV"}}, "failed": {"a barrier's change between two metals on one substrate": "an error of 0.44 eV, against a bar of 0.40 and 0.38 for predicting no change", "work of separation": "an error in a change of 1.04 J/m², against a bar of 0.45 and 0.54 for predicting no change"}}, "known_limit": "Against measurements of liquid metals on crystals with a gap, this method's works of separation did worse than predicting no change. They are those of ideal, clean faces, and can be many times the measured ones, above all on diamond, SiC and nitrides.", "warnings": ["Nothing tests how far the two crystals would react in time, or whether this interface could be grown. Other faces, endings or oxygen contents can give very different values."], "caution": "Some of these results are doubtful; see the notes after them.", "substrate": {"formula": "SrTiO3", "space_group": "Pm-3m", "lattice_lengths_A": [3.902, 3.902, 3.902], "face": "(110)", "cells_in_the_ending": 1, "outer_planes_before_relaxing": "O, SrTiO at 1.4 Å, O₂ at 2.8 Å (the cut goes through a plane of O₂, and leaves it partly filled, with O)", "on_the_relaxed_bare_face": "each element's outermost atom lies at a depth of 0.0 Å for O, 1.0 Å for Ti and 1.0 Å for Sr", "hse06_gap_eV": 3.34, "r2scan_rvv10_gap_without_spin_orbit_coupling_eV": 2.27, "spin_orbit_coupling_included": true, "bare_ionisation_energy_eV": 7.16, "bare_electron_affinity_eV": 3.83}, "film": {"formula": "RhTe", "space_group": "P6_3/mmc", "lattice_lengths_A": [4.006, 4.006, 5.693], "face": "(10-10)", "cells_in_the_ending": 1, "outer_planes_before_relaxing": "Te, Rh₂ at 1.2 Å, Te at 2.3 Å", "on_the_relaxed_bare_face": "each element's outermost atom lies at a depth of 0.0 Å for Te and 1.2 Å for Rh", "note": "The lattice lengths are the unstrained crystal's, and the bare levels the strained film's.", "bare_work_function_eV": 4.78}, "fit": "1 cell of RhTe(10-10) on 1 of SrTiO₃(110), with [1-210] along [001], in 21.5 Å² and 51 atoms; the film is strained by −2.6% and −3.1% in the plane and +3.4% along its normal", "values": {"electron_barrier_eV": 1.56, "hole_barrier_eV": 1.77, "work_of_separation_J_per_m2": 0.5, "shortest_distance_across_A": 3.2, "interface_dipole_eV": -0.61}, "standard_errors": {}, "definitions": {"electron_barrier_eV": "The substrate's conduction edge less the Fermi level.", "hole_barrier_eV": "The Fermi level less the substrate's valence edge.", "work_of_separation_J_per_m2": "The energy to part the interface into two relaxed slabs, with the film still strained.", "shortest_distance_across_A": "The shortest distance between an atom of the substrate and one of the film.", "interface_dipole_eV": "How far joining raises the film's levels against the substrate's, from where a common vacuum level puts them."}, "search": ["the learned potential PET-MAD, with D3's dispersion, relaxed 32 placings, and has a work of separation of 0.61 J/m² for this one", "SrTiO₃ ends, before relaxing and in one cell of its face, in O, SrTiO at 1.4 Å, O₂ at 2.8 Å (the cut goes through a plane of O₂, and leaves it partly filled, with O)", "RhTe ends, before relaxing and in one cell of its face, in Te, Rh₂ at 1.2 Å, Te at 2.3 Å"], "other_endings": [], "bonding": "shortest distance across 3.20 Å (Te–Ti, the film's atom first); contacts within 1.17 times their covalent radii and 0.7 Å of both atoms' shortest: Te–Ti 4.6 per nm² at 3.20 Å, Te–Sr 9.3 per nm² at 3.83 Å", "structure": {"cell_A": [[3.902, 0.0, 0.0], [0.0, 5.518, 0.0], [0.0, 0.0, 48.0]], "symbols": "O Sr Ti O O O Sr Ti O O O Sr Ti O O O Sr Ti O O O Sr Ti O O O Sr Ti O O O Sr Ti O O Te Rh Rh Te Te Rh Rh Te Te Rh Rh Te Te Rh Rh Te", "substrate_atoms": 35, "positions_from_the_learned_potential_A": [[1.95, 4.44, 7.26], [0.0, 0.07, 8.34], [1.95, 3.03, 8.28], [0.0, 2.6, 8.16], [1.95, 1.2, 9.57], [1.95, 3.96, 9.83], [0.0, 2.79, 11.11], [1.95, 0.07, 11.06], [0.0, 5.5, 11.07], [1.95, 4.14, 12.45], [1.95, 1.38, 12.45], [0.0, 0.0, 13.83], [1.95, 2.76, 13.83], [0.0, 2.76, 13.83], [1.95, 1.38, 15.21], [1.95, 4.14, 15.21], [0.0, 2.76, 16.59], [1.95, 0.0, 16.59], [0.0, 0.0, 16.59], [1.95, 4.14, 17.97], [1.95, 1.38, 17.97], [0.0, 0.0, 19.35], [1.95, 2.76, 19.35], [0.0, 2.76, 19.35], [1.95, 1.4, 20.78], [1.95, 4.16, 20.65], [3.9, 2.76, 22.08], [1.94, 0.03, 22.13], [0.0, 5.47, 22.1], [1.95, 3.91, 23.29], [1.95, 1.14, 23.63], [3.9, 0.05, 24.89], [1.94, 2.97, 24.85], [0.0, 2.62, 24.88], [1.95, 4.35, 25.91], [3.89, 4.33, 40.74], [1.95, 0.15, 39.43], [1.94, 2.98, 39.43], [3.89, 1.57, 38.37], [1.94, 4.33, 37.17], [3.89, 0.19, 35.99], [3.89, 2.95, 35.99], [1.94, 1.57, 34.75], [3.89, 4.33, 33.63], [1.94, 0.19, 32.38], [1.94, 2.95, 32.4], [3.89, 1.57, 31.2], [1.94, 4.35, 30.01], [3.89, 0.22, 28.9], [3.9, 2.93, 28.96], [1.94, 1.59, 27.68]], "relaxed_positions_A": [[1.95, 4.44, 7.26], [0.0, 0.07, 8.34], [1.95, 3.03, 8.28], [0.0, 2.6, 8.16], [1.95, 1.2, 9.57], [1.95, 3.96, 9.83], [0.0, 2.79, 11.11], [1.95, 0.07, 11.06], [0.0, 5.5, 11.07], [1.95, 4.14, 12.45], [1.95, 1.38, 12.45], [0.0, 0.0, 13.83], [1.95, 2.76, 13.83], [0.0, 2.76, 13.83], [1.95, 1.38, 15.21], [1.95, 4.14, 15.21], [0.0, 2.76, 16.59], [1.95, 0.0, 16.59], [0.0, 0.0, 16.59], [1.95, 4.14, 17.97], [1.95, 1.38, 17.97], [0.0, 0.0, 19.35], [1.95, 2.76, 19.35], [0.0, 2.76, 19.35], [1.95, 1.4, 20.79], [1.95, 4.16, 20.67], [3.9, 2.75, 22.07], [1.95, 0.03, 22.12], [0.0, 5.47, 22.11], [1.95, 3.91, 23.31], [1.95, 1.14, 23.64], [3.9, 0.01, 24.85], [1.95, 2.94, 24.85], [-0.0, 2.58, 24.92], [1.95, 4.34, 25.93], [3.9, 4.35, 40.74], [1.95, 0.18, 39.43], [1.94, 3.01, 39.42], [3.89, 1.59, 38.36], [1.94, 4.35, 37.16], [3.89, 0.22, 35.98], [3.9, 2.97, 35.98], [1.94, 1.6, 34.74], [3.9, 4.36, 33.62], [1.94, 0.22, 32.39], [1.94, 2.98, 32.39], [3.9, 1.6, 31.21], [1.94, 4.36, 30.02], [3.9, 0.23, 28.95], [3.9, 2.97, 28.97], [1.94, 1.59, 27.75]], "largest_force_eV_per_A": 0.015}, "notes_on_the_results": {"warnings": ["SrTiO₃'s bare levels, and so the dipole, are those of its partly filled plane, and may be far from a real surface's. So may the line-up, where the crystals hardly bond."]}, "run_times": ["structure search with the learned potential PET-MAD and D3 (51 atoms): 148 s on 16 vCPUs (AMD EPYC).", "r²SCAN+rVV10 potentials and edges of a bulk crystal in our DFT code (5 atoms): 4 s on 16 vCPUs (AMD EPYC).", "HSE06 band edges of a bulk crystal in our DFT code (5 atoms): 5 s on 16 vCPUs (Intel Xeon).", "r²SCAN+rVV10 relaxation of a slab in our DFT code, 3 runs (16 to 51 atoms): 27 to 163 s each on 16 vCPUs (AMD EPYC).", "r²SCAN+rVV10 single point of a slab in our DFT code, 3 runs (16 to 51 atoms): 21 to 118 s each on 16 vCPUs (AMD EPYC, Intel Xeon)."]}